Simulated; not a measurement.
{"formula": "Y3Rh7Pt2", "space_group": "R-3m", "property": "electric field gradients and quadrupole couplings", "method": {"name": "r²SCAN", "program": "dft", "known_error": "These runs use's own PAW data, which differ from the ground state's."}, "notes": ["The gradients are for atoms at rest. Vzz is the tensor's principal value of largest size. A site's number counts its element's sites in the structure's order.", "Spin–orbit coupling is left out, which can move the gradients at and beside Pt. In our tests it moved some heavy elements' by next to nothing, and Bi's in Bi₂Se₃ by over half.", "We haven't compared a gradient at Pt with measurement, so the known error doesn't cover it."], "caution": "Some of these results are doubtful; see the notes after them.", "values": {"sites": {"Y1": {"Vzz_1e21_V_per_m2": 9.83, "asymmetry": 0.0}, "Y2": {"Vzz_1e21_V_per_m2": 1.65, "asymmetry": 0.0}, "Rh1": {"Vzz_1e21_V_per_m2": -3.96, "asymmetry": 0.0}, "Rh2": {"Vzz_1e21_V_per_m2": -2.98, "asymmetry": 0.71}, "Pt": {"Vzz_1e21_V_per_m2": -8.6, "asymmetry": 0.0, "Vzz_axis": "along c"}}}, "structure": {"cell": {"a": 5.241, "c": 26.245}, "sites": [["Y", "3a", 0, 0, 0], ["Y", "6c", 0, 0, 0.1391], ["Rh", "3b", 0, 0, 0.5], ["Rh", "18h", 0.1658, 0.8342, 0.2495], ["Pt", "6c", 0, 0, 0.3332]], "relaxed_in": "r²SCAN", "starting_structure": "a guess, made by putting other elements into a known structure and scaling its cell"}, "ground_state": {"method": "r²SCAN", "program": "dft", "energy_above_hull_meV_per_atom": 18, "magnetic_order": "none"}, "notes_on_the_results": {"notes": ["By Löwdin's projections in the DFT code, Pt's d orbitals hold 8.96 electrons, and dxy + dx²−y² − (dxz + dyz)/2 − dz² is +0.23, with z along the axis of Vzz. These counts move charge from anions to cations, so they compare only between sites with like neighbours, and to about 0.03 electron. A positive imbalance makes Vzz more positive, but uneven p orbitals, which aren't counted, often outweigh it.", "The gradient at Pt is what is left of large parts that cancel.", "At Y1, Y2, Rh1 and Rh2, a coarser mesh of k-points may change the gradient by up to a quarter, or by 0.04 × 10²¹ V/m² where it is small."]}, "run_times": {"this_property": ["r²SCAN single point with electric field gradients (12 atoms, 864 k-points): 64 s on 4 vCPUs (Intel Xeon).", "r²SCAN single point with electric field gradients on a coarser k-mesh as a check (12 atoms, 500 k-points): 30 s on 4 vCPUs (Intel Xeon).", "r²SCAN single point (12 atoms, 500 k-points): 61 s on 4 vCPUs (Intel Xeon).", "Together these used 10 vCPU-minutes."]}}